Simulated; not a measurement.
{"series": "Thermal ALD on hexagonal MoSi₂(10-11) with SiH3Cl", "what_changes": "the metal's precursor", "about": "These values are gathered from the members' own records, and the series may have further members that aren't given here. A pair of members is compared in the methods that have both. The methods disagree on it if two put it in opposite orders, each by more than any stated margin, and it's otherwise too close to tell if one is within that margin. Signs are counted likewise. A percentage is null where the mean size is within the margin. Agreement between methods doesn't show that they're right.", "quantities": [{"quantity": "the lowest temperature at which the film grows, limited or not, in K", "methods_and_checks": ["Our own mean-field simulations of thermal ALD on one face of the film, every 25 °C from 50 to 650 °C, with rate constants from plane-wave DFT: rev-vdW-DF2's structures and vibrations, and each functional's single points. The model has only the film's own surface and buries free carbon only where a quantity says so, so it can miss the decomposition that ends a real window. It assumes that by-products never return, so that an uphill cycle can run, that a dose of Si or B limits itself, and that just one layer of a compound film can react in a cycle, and mixes freely. It also assumes that H and a co-reactant's own species don't crowd the precursor's, though in DFT's layers they do. Many windows rest on that, so a note gives rev-vdW-DF2's value with shared crowding where it differs. Each cycle has its own list of steps, whose choice can change a carbon-bearing precursor's growth hundreds of times, and decide whether there is any. A full layer can jam, since a step's products need their whole size in it, which can give a false lack of growth. Growth counts as the film's where it's near its composition, the precursor doesn't go on depositing with its residues, and no one foreign solid stays favoured, with over one atom a nm² of its foreign elements on the face, through all the doses (in unlimited growth, the precursor's) of the last cycle, or of most of the last ones where they swing. One usually is after some dose, so a real film may be impure. Growth doesn't count as self-limited where a longer dose of the precursor, or of a co-reactant with Al or Zn, was found to raise the deposit steeply, to several layers. All four functionals put every checked deposition from a halide, a carbonyl or RuO4 too far uphill, by about half of its enthalpy's mean size, so a lack of growth, or etching, may be false even where they agree. This model missed our pass mark against published processes (70% of each outcome right, and temperatures within 50 K, better than guessing their median and 75% in order). So did an earlier version, whose cases guided its changes. It ran at its own doses, on flat faces, and is fitted to no case, but wasn't built blind to any. Growth counted, self-limited or not, at any temperature that the paper tried, unless one foreign solid stayed favoured. The figures are rev-vdW-DF2's. Its new cases are too few for a pass. Of 6 processes that grew the metal, it grew it in 3, but all of those are just old cases with one more dose. In 6 that grew an oxide or a nitride, it grew no metal, but nothing else either. For 7 precursors, its temperatures of decomposition were a mean 219 K from the published ones (42% of the absolute temperature; +162 K with its sign), or 120 K (23%; +40 K) if their carbon can become graphite, against 85 K for guessing their median. Many of the published ones are only upper bounds, and one is disputed. On the old cases, which are no test of the changes, it grew the metal in 19 of the 24 that did (RPBE in 4, and rev-vdW-DF2 in 2 if every adsorbate crowds every other), and wrongly in 3 of the 11 that didn't. It was off by 78 K (16%; +58 K) in 18 lowest reported temperatures of growth, against 47 K for guessing, and by 267 K (50%; +255 K) in 8 of decomposition, or 126 K (24%; +37 K) with graphite, against 86 K. Temperatures outside 50 to 650 °C count as those ends, and without graphite 9 of the 15 precursors didn't decompose below 650 °C. Most of the processes that grew the metal burn the ligands of Ru, Rh or Ir, and none confirms the model's growth from a chloride, or of a silicide or an aluminide. The model also missed our pass mark on published processes for Co, Cu, Ni, Pt, W and four nitrides, with no silicide or aluminide among them. They were listed beforehand, but the model was then changed after runs on closely related cycles, and a few weren't calculated. In rev-vdW-DF2 it grew the metal in 13 of 15 that did (7 if every adsorbate crowds every other, and 4 in RPBE), though two of those were only a Cu precursor's own decomposition. The count stayed at 13 until more of nitrogen's steps were added, which made it 14, but that came after these results had been seen, so the gain is no test. It grew the metal in just 2 of 12 more that had been set aside as poorer tests. It grew a conducting nitride in 2 of 10 that did, and only from 450 °C. Of 28 that gave an oxide, another nitride or nothing, it wrongly grew the conductor in 11 (4 with that crowding), and nothing in 14. With O₂ or O₃ as the only co-reactant, all 12 processes of Co, Cu, Ni and W really gave oxides, but it gave the metal in 7. It was off by a mean 122 K (23% of the absolute temperature; +89 K with its sign) in 11 lowest reported temperatures of growth, most of all on the nitrides, against 79 K for guessing their median. In 11 temperatures of decomposition, many only bounds and none on Cu or Ni, it was off by 264 K (51%; +264 K), or 135 K (26%; +84 K) with graphite, against 66 K. Those figures count as 650 °C the 2 that didn't grow below that, and the 7 that didn't decompose (1 with graphite)."], "members": [{"member": "Mo((CH3)3CN)2(N(CH3)2)2", "note": "None up to 923 K in rev-vdW-DF2, r²SCAN+rVV10, optB88-vdW and RPBE. How much of it would form wasn't calculated. Any metal from the precursor by itself grows at this compound face's rates, though it would soon cover the face, so such growth may be false. The precursor's carbon has no sink in the model's main runs, so any that stays shuts the face, and limits the growth by assumption. A lack of deposition by the precursor alone, or a window's upper end, is therefore no sign that it's stable. In the other limit, if its carbon can also become graphite with no barrier, which may be too easy, the precursor alone first goes on depositing at 550 °C in rev-vdW-DF2. Near or below the simulated amounts of Cl* and N*, DFT's layers rebuild the face or react, so their saturation is unsure, and a real face may go on reacting."}, {"member": "Mo(C6H6)2", "note": "None up to 923 K in rev-vdW-DF2, r²SCAN+rVV10, optB88-vdW and RPBE. How much of it would form wasn't calculated. The precursor's carbon has no sink in the model's main runs, so any that stays shuts the face, and limits the growth by assumption. A lack of deposition by the precursor alone, or a window's upper end, is therefore no sign that it's stable. In the other limit, if its carbon can also become graphite with no barrier, which may be too easy, the precursor alone first goes on depositing at 525 °C in rev-vdW-DF2."}, {"member": "Mo(CO)6", "note": "None up to 923 K in rev-vdW-DF2, r²SCAN+rVV10, optB88-vdW and RPBE. The precursor's carbon has no sink in the model's main runs, so any that stays shuts the face, and limits the growth by assumption. A lack of deposition by the precursor alone, or a window's upper end, is therefore no sign that it's stable. In the other limit, if its carbon can also become graphite with no barrier, which may be too easy, the precursor alone still stops up to 650 °C in rev-vdW-DF2. Other residues, or fragments that don't reach bare C, can still shut the face, so that is no sign of stability either."}, {"member": "Mo(N(CH3)2)4", "note": "None up to 923 K in rev-vdW-DF2, r²SCAN+rVV10, optB88-vdW and RPBE. Any metal from the precursor by itself grows at this compound face's rates, though it would soon cover the face, so such growth may be false. The precursor's carbon has no sink in the model's main runs, so any that stays shuts the face, and limits the growth by assumption. A lack of deposition by the precursor alone, or a window's upper end, is therefore no sign that it's stable. In the other limit, if its carbon can also become graphite with no barrier, which may be too easy, the precursor alone first goes on depositing at 50 °C in rev-vdW-DF2. Near or below the simulated amounts of Cl* and N*, DFT's layers rebuild the face or react, so their saturation is unsure, and a real face may go on reacting."}, {"member": "Mo(PF3)6", "note": "None up to 923 K in rev-vdW-DF2, r²SCAN+rVV10, optB88-vdW and RPBE."}, {"member": "MoBr4", "note": "None up to 923 K in RPBE. At 350 °C rev-vdW-DF2 favours solid MoBr2 after MoBr4, by 0.09 eV an atom. The model keeps such atoms on top, for another dose to remove, so a real film may be less pure, or that solid. Any metal from the precursor by itself grows at this compound face's rates, though it would soon cover the face, so such growth may be false. MoBr3 leaves as fast as its vapour pressure in the model allows at 400 °C in r²SCAN+rVV10. That rate is an upper bound, and the pressure can be several powers of ten off, so any etching, onset or end of growth there is unsure. In rev-vdW-DF2 at 250 to 400 °C a dose converts or removes nearly all of the main solid in the one layer within reach, so with a deeper reach it might go on. Near or below the simulated amounts of Br* and Cl*, DFT's layers rebuild the face or react, so their saturation is unsure, and a real face may go on reacting."}, {"member": "MoCl4", "note": "At 300 °C rev-vdW-DF2 favours solid MoCl2 after MoCl4, by 0.09 eV an atom. The model keeps such atoms on top, for another dose to remove, so a real film may be less pure, or that solid. Near or below the simulated amounts of Cl*, DFT's layers rebuild the face or react, so their saturation is unsure, and a real face may go on reacting."}, {"member": "MoCl5", "note": "None up to 923 K in rev-vdW-DF2, r²SCAN+rVV10, optB88-vdW and RPBE. MoCl4 leaves as fast as its vapour pressure in the model allows at 50 °C in optB88-vdW. That rate is an upper bound, and the pressure can be several powers of ten off, so any etching, onset or end of growth there is unsure. Near or below the simulated amounts of Cl*, DFT's layers rebuild the face or react, so their saturation is unsure, and a real face may go on reacting."}, {"member": "MoF5", "note": "That rate is an upper bound, and the pressure can be several powers of ten off, so any etching, onset or end of growth there is unsure. In rev-vdW-DF2 at 250 to 400 °C a dose converts or removes nearly all of the main solid in the one layer within reach, so with a deeper reach it might go on. Near or below the simulated amounts of Cl* and F*, DFT's layers rebuild the face or react, so their saturation is unsure, and a real face may go on reacting.", "RPBE": 898.0}, {"member": "MoF6", "note": "In rev-vdW-DF2 at 250 to 400 °C a dose converts or removes nearly all of the main solid in the one layer within reach, so with a deeper reach it might go on. Near or below the simulated amounts of Cl* and F*, DFT's layers rebuild the face or react, so their saturation is unsure, and a real face may go on reacting."}, {"member": "MoH2Cp2", "note": "None up to 923 K in rev-vdW-DF2, r²SCAN+rVV10, optB88-vdW and RPBE. How much of it would form wasn't calculated. Any metal from the precursor by itself grows at this compound face's rates, though it would soon cover the face, so such growth may be false. The precursor's carbon has no sink in the model's main runs, so any that stays shuts the face, and limits the growth by assumption. A lack of deposition by the precursor alone, or a window's upper end, is therefore no sign that it's stable. In the other limit, if its carbon can also become graphite with no barrier, which may be too easy, the precursor alone first goes on depositing at 450 °C in rev-vdW-DF2."}, {"member": "MoI4", "note": "None up to 923 K in rev-vdW-DF2, r²SCAN+rVV10, optB88-vdW and RPBE. Any metal from the precursor by itself grows at this compound face's rates, though it would soon cover the face, so such growth may be false. MoI3 leaves as fast as its vapour pressure in the model allows at 425 °C in r²SCAN+rVV10. That rate is an upper bound, and the pressure can be several powers of ten off, so any etching, onset or end of growth there is unsure. In rev-vdW-DF2 MoI4's dose is over 10,000 times its vapour pressure at 50 to 75 °C, so it would probably just condense there. The model doesn't let it, so any growth there may be false. Near or below the simulated amounts of Cl* and I*, DFT's layers rebuild the face or react, so their saturation is unsure, and a real face may go on reacting."}, {"member": "MoO2Br2", "note": "None up to 923 K in rev-vdW-DF2, r²SCAN+rVV10 and optB88-vdW. How much of it would form wasn't calculated. MoOBr3 or SiO leaves as fast as its vapour pressure in the model allows at 550 to 650 °C in rev-vdW-DF2; 75 and 550 to 650 °C in optB88-vdW; 425 to 525 °C in RPBE. That rate is an upper bound, and the pressure can be several powers of ten off, so any etching, onset or end of growth there is unsure. Near or below the simulated amounts of O*, DFT's layers rebuild the face or react, so their saturation is unsure, and a real face may go on reacting.", "RPBE": 923.0}, {"member": "MoO2Cl2", "note": "None up to 923 K in rev-vdW-DF2, r²SCAN+rVV10 and optB88-vdW. How much of it would form wasn't calculated. SiO leaves as fast as its vapour pressure in the model allows at 550 to 650 °C in rev-vdW-DF2; 550 to 650 °C in optB88-vdW; 425 to 500 °C in RPBE. That rate is an upper bound, and the pressure can be several powers of ten off, so any etching, onset or end of growth there is unsure. Near or below the simulated amounts of O*, DFT's layers rebuild the face or react, so their saturation is unsure, and a real face may go on reacting.", "RPBE": 898.0}, {"member": "MoOCl4", "note": "None up to 923 K in RPBE. With shared crowding, none. At 400 °C rev-vdW-DF2 favours solid SiO2 after SiH3Cl, by 0.73 eV an atom. The model keeps such atoms on top, for another dose to remove, so a real film may be less pure, or that solid. SiO leaves as fast as its vapour pressure in the model allows at 550 to 650 °C in rev-vdW-DF2; 550 to 650 °C in optB88-vdW. That rate is an upper bound, and the pressure can be several powers of ten off, so any etching, onset or end of growth there is unsure. Whether the film grows up to 400 °C in rev-vdW-DF2 is reversed if a metal atom can join or leave the film with one halogen, as at a kink. Near or below the simulated amounts of Cl* and O*, DFT's layers rebuild the face or react, so their saturation is unsure, and a real face may go on reacting.", "rev-vdW-DF2": 673.0, "optB88-vdW": 648.0}]}, {"quantity": "the lowest temperature at which the precursor by itself goes on depositing its metal, or a carbide, nitride, oxide or phosphide of it, in K", "methods_and_checks": ["Our own mean-field simulations of thermal ALD on one face of the film, every 25 °C from 50 to 650 °C, with rate constants from plane-wave DFT: rev-vdW-DF2's structures and vibrations, and each functional's single points. The model has only the film's own surface and buries free carbon only where a quantity says so, so it can miss the decomposition that ends a real window. It assumes that by-products never return, so that an uphill cycle can run, that a dose of Si or B limits itself, and that just one layer of a compound film can react in a cycle, and mixes freely. It also assumes that H and a co-reactant's own species don't crowd the precursor's, though in DFT's layers they do. Many windows rest on that, so a note gives rev-vdW-DF2's value with shared crowding where it differs. Each cycle has its own list of steps, whose choice can change a carbon-bearing precursor's growth hundreds of times, and decide whether there is any. A full layer can jam, since a step's products need their whole size in it, which can give a false lack of growth. Growth counts as the film's where it's near its composition, the precursor doesn't go on depositing with its residues, and no one foreign solid stays favoured, with over one atom a nm² of its foreign elements on the face, through all the doses (in unlimited growth, the precursor's) of the last cycle, or of most of the last ones where they swing. One usually is after some dose, so a real film may be impure. Growth doesn't count as self-limited where a longer dose of the precursor, or of a co-reactant with Al or Zn, was found to raise the deposit steeply, to several layers. All four functionals put every checked deposition from a halide, a carbonyl or RuO4 too far uphill, by about half of its enthalpy's mean size, so a lack of growth, or etching, may be false even where they agree. This model missed our pass mark against published processes (70% of each outcome right, and temperatures within 50 K, better than guessing their median and 75% in order). So did an earlier version, whose cases guided its changes. It ran at its own doses, on flat faces, and is fitted to no case, but wasn't built blind to any. Growth counted, self-limited or not, at any temperature that the paper tried, unless one foreign solid stayed favoured. The figures are rev-vdW-DF2's. Its new cases are too few for a pass. Of 6 processes that grew the metal, it grew it in 3, but all of those are just old cases with one more dose. In 6 that grew an oxide or a nitride, it grew no metal, but nothing else either. For 7 precursors, its temperatures of decomposition were a mean 219 K from the published ones (42% of the absolute temperature; +162 K with its sign), or 120 K (23%; +40 K) if their carbon can become graphite, against 85 K for guessing their median. Many of the published ones are only upper bounds, and one is disputed. On the old cases, which are no test of the changes, it grew the metal in 19 of the 24 that did (RPBE in 4, and rev-vdW-DF2 in 2 if every adsorbate crowds every other), and wrongly in 3 of the 11 that didn't. It was off by 78 K (16%; +58 K) in 18 lowest reported temperatures of growth, against 47 K for guessing, and by 267 K (50%; +255 K) in 8 of decomposition, or 126 K (24%; +37 K) with graphite, against 86 K. Temperatures outside 50 to 650 °C count as those ends, and without graphite 9 of the 15 precursors didn't decompose below 650 °C. Most of the processes that grew the metal burn the ligands of Ru, Rh or Ir, and none confirms the model's growth from a chloride, or of a silicide or an aluminide. The model also missed our pass mark on published processes for Co, Cu, Ni, Pt, W and four nitrides, with no silicide or aluminide among them. They were listed beforehand, but the model was then changed after runs on closely related cycles, and a few weren't calculated. In rev-vdW-DF2 it grew the metal in 13 of 15 that did (7 if every adsorbate crowds every other, and 4 in RPBE), though two of those were only a Cu precursor's own decomposition. The count stayed at 13 until more of nitrogen's steps were added, which made it 14, but that came after these results had been seen, so the gain is no test. It grew the metal in just 2 of 12 more that had been set aside as poorer tests. It grew a conducting nitride in 2 of 10 that did, and only from 450 °C. Of 28 that gave an oxide, another nitride or nothing, it wrongly grew the conductor in 11 (4 with that crowding), and nothing in 14. With O₂ or O₃ as the only co-reactant, all 12 processes of Co, Cu, Ni and W really gave oxides, but it gave the metal in 7. It was off by a mean 122 K (23% of the absolute temperature; +89 K with its sign) in 11 lowest reported temperatures of growth, most of all on the nitrides, against 79 K for guessing their median. In 11 temperatures of decomposition, many only bounds and none on Cu or Ni, it was off by 264 K (51%; +264 K), or 135 K (26%; +84 K) with graphite, against 66 K. Those figures count as 650 °C the 2 that didn't grow below that, and the 7 that didn't decompose (1 with graphite)."], "members": [{"member": "Mo((CH3)3CN)2(N(CH3)2)2", "note": "No temperature can be given in RPBE. Any metal from the precursor by itself grows at this compound face's rates, though it would soon cover the face, so such growth may be false. The precursor's carbon has no sink in the model's main runs, so any that stays shuts the face, and limits the growth by assumption. A lack of deposition by the precursor alone, or a window's upper end, is therefore no sign that it's stable. In the other limit, if its carbon can also become graphite with no barrier, which may be too easy, the precursor alone first goes on depositing at 550 °C in rev-vdW-DF2. Near or below the simulated amounts of N*, DFT's layers rebuild the face or react, so their saturation is unsure, and a real face may go on reacting.", "r²SCAN+rVV10": 923.0}, {"member": "Mo(C6H6)2", "note": "No temperature can be given in rev-vdW-DF2, r²SCAN+rVV10, optB88-vdW and RPBE. The precursor's carbon has no sink in the model's main runs, so any that stays shuts the face, and limits the growth by assumption. A lack of deposition by the precursor alone, or a window's upper end, is therefore no sign that it's stable. In the other limit, if its carbon can also become graphite with no barrier, which may be too easy, the precursor alone first goes on depositing at 525 °C in rev-vdW-DF2."}, {"member": "Mo(CO)6", "note": "No temperature can be given in rev-vdW-DF2, r²SCAN+rVV10, optB88-vdW and RPBE. The precursor's carbon has no sink in the model's main runs, so any that stays shuts the face, and limits the growth by assumption. A lack of deposition by the precursor alone, or a window's upper end, is therefore no sign that it's stable. In the other limit, if its carbon can also become graphite with no barrier, which may be too easy, the precursor alone still stops up to 650 °C in rev-vdW-DF2. Other residues, or fragments that don't reach bare C, can still shut the face, so that is no sign of stability either."}, {"member": "Mo(N(CH3)2)4", "note": "No temperature can be given in RPBE. Perhaps lower in rev-vdW-DF2 and optB88-vdW. Any metal from the precursor by itself grows at this compound face's rates, though it would soon cover the face, so such growth may be false. The precursor's carbon has no sink in the model's main runs, so any that stays shuts the face, and limits the growth by assumption. A lack of deposition by the precursor alone, or a window's upper end, is therefore no sign that it's stable. In the other limit, if its carbon can also become graphite with no barrier, which may be too easy, the precursor alone first goes on depositing at 50 °C in rev-vdW-DF2. Near or below the simulated amounts of N*, DFT's layers rebuild the face or react, so their saturation is unsure, and a real face may go on reacting.", "rev-vdW-DF2": 323.0, "r²SCAN+rVV10": 348.0, "optB88-vdW": 323.0}, {"member": "Mo(PF3)6", "note": "None up to 923 K in rev-vdW-DF2, r²SCAN+rVV10, optB88-vdW and RPBE."}, {"member": "MoBr4", "note": "None up to 923 K in r²SCAN+rVV10 and RPBE. Any metal from the precursor by itself grows at this compound face's rates, though it would soon cover the face, so such growth may be false. MoBr3 leaves as fast as its vapour pressure in the model allows at 400 °C in r²SCAN+rVV10. That rate is an upper bound, and the pressure can be several powers of ten off, so any etching, onset or end of growth there is unsure. Near or below the simulated amounts of Br*, DFT's layers rebuild the face or react, so their saturation is unsure, and a real face may go on reacting.", "rev-vdW-DF2": 648.0}, {"member": "MoCl4", "note": "None up to 923 K in rev-vdW-DF2, r²SCAN+rVV10, optB88-vdW and RPBE. Near or below the simulated amounts of Cl*, DFT's layers rebuild the face or react, so their saturation is unsure, and a real face may go on reacting."}, {"member": "MoCl5", "note": "None up to 923 K in rev-vdW-DF2, r²SCAN+rVV10, optB88-vdW and RPBE. Near or below the simulated amounts of Cl*, DFT's layers rebuild the face or react, so their saturation is unsure, and a real face may go on reacting."}, {"member": "MoF5", "note": "None up to 923 K in rev-vdW-DF2, r²SCAN+rVV10, optB88-vdW and RPBE. That rate is an upper bound, and the pressure can be several powers of ten off, so any etching, onset or end of growth there is unsure. Near or below the simulated amounts of F*, DFT's layers rebuild the face or react, so their saturation is unsure, and a real face may go on reacting."}, {"member": "MoF6", "note": "None up to 923 K in rev-vdW-DF2, r²SCAN+rVV10, optB88-vdW and RPBE. Near or below the simulated amounts of F*, DFT's layers rebuild the face or react, so their saturation is unsure, and a real face may go on reacting."}, {"member": "MoH2Cp2", "note": "No temperature can be given in r²SCAN+rVV10 and RPBE. With shared crowding, 748 K. Any metal from the precursor by itself grows at this compound face's rates, though it would soon cover the face, so such growth may be false. The precursor's carbon has no sink in the model's main runs, so any that stays shuts the face, and limits the growth by assumption. A lack of deposition by the precursor alone, or a window's upper end, is therefore no sign that it's stable. In the other limit, if its carbon can also become graphite with no barrier, which may be too easy, the precursor alone first goes on depositing at 450 °C in rev-vdW-DF2.", "optB88-vdW": 798.0}, {"member": "MoI4", "note": "Any metal from the precursor by itself grows at this compound face's rates, though it would soon cover the face, so such growth may be false. MoI3 leaves as fast as its vapour pressure in the model allows at 425 °C in r²SCAN+rVV10. That rate is an upper bound, and the pressure can be several powers of ten off, so any etching, onset or end of growth there is unsure. In rev-vdW-DF2 MoI4's dose is over 10,000 times its vapour pressure at 50 to 75 °C, so it would probably just condense there. The model doesn't let it, so any growth there may be false. Near or below the simulated amounts of I*, DFT's layers rebuild the face or react, so their saturation is unsure, and a real face may go on reacting.", "rev-vdW-DF2": 423.0, "optB88-vdW": 423.0}, {"member": "MoO2Br2", "note": "None up to 923 K in rev-vdW-DF2, r²SCAN+rVV10, optB88-vdW and RPBE. MoOBr3 or SiO leaves as fast as its vapour pressure in the model allows at 575 °C in rev-vdW-DF2; 75 °C in optB88-vdW. That rate is an upper bound, and the pressure can be several powers of ten off, so any etching, onset or end of growth there is unsure. Near or below the simulated amounts of O*, DFT's layers rebuild the face or react, so their saturation is unsure, and a real face may go on reacting."}, {"member": "MoO2Cl2", "note": "None up to 923 K in rev-vdW-DF2, r²SCAN+rVV10, optB88-vdW and RPBE. Near or below the simulated amounts of O*, DFT's layers rebuild the face or react, so their saturation is unsure, and a real face may go on reacting."}, {"member": "MoOCl4", "note": "None up to 923 K in rev-vdW-DF2, r²SCAN+rVV10, optB88-vdW and RPBE. Near or below the simulated amounts of Cl* and O*, DFT's layers rebuild the face or react, so their saturation is unsure, and a real face may go on reacting."}]}, {"quantity": "the lowest temperature at which one dose of the precursor by itself leaves a C atom a nm² in broken ligands, in K", "methods_and_checks": ["Our own mean-field simulations of thermal ALD on one face of the film, every 25 °C from 50 to 650 °C, with rate constants from plane-wave DFT: rev-vdW-DF2's structures and vibrations, and each functional's single points. The model has only the film's own surface and buries free carbon only where a quantity says so, so it can miss the decomposition that ends a real window. It assumes that by-products never return, so that an uphill cycle can run, that a dose of Si or B limits itself, and that just one layer of a compound film can react in a cycle, and mixes freely. It also assumes that H and a co-reactant's own species don't crowd the precursor's, though in DFT's layers they do. Many windows rest on that, so a note gives rev-vdW-DF2's value with shared crowding where it differs. Each cycle has its own list of steps, whose choice can change a carbon-bearing precursor's growth hundreds of times, and decide whether there is any. A full layer can jam, since a step's products need their whole size in it, which can give a false lack of growth. Growth counts as the film's where it's near its composition, the precursor doesn't go on depositing with its residues, and no one foreign solid stays favoured, with over one atom a nm² of its foreign elements on the face, through all the doses (in unlimited growth, the precursor's) of the last cycle, or of most of the last ones where they swing. One usually is after some dose, so a real film may be impure. Growth doesn't count as self-limited where a longer dose of the precursor, or of a co-reactant with Al or Zn, was found to raise the deposit steeply, to several layers. All four functionals put every checked deposition from a halide, a carbonyl or RuO4 too far uphill, by about half of its enthalpy's mean size, so a lack of growth, or etching, may be false even where they agree. This model missed our pass mark against published processes (70% of each outcome right, and temperatures within 50 K, better than guessing their median and 75% in order). So did an earlier version, whose cases guided its changes. It ran at its own doses, on flat faces, and is fitted to no case, but wasn't built blind to any. Growth counted, self-limited or not, at any temperature that the paper tried, unless one foreign solid stayed favoured. The figures are rev-vdW-DF2's. Its new cases are too few for a pass. Of 6 processes that grew the metal, it grew it in 3, but all of those are just old cases with one more dose. In 6 that grew an oxide or a nitride, it grew no metal, but nothing else either. For 7 precursors, its temperatures of decomposition were a mean 219 K from the published ones (42% of the absolute temperature; +162 K with its sign), or 120 K (23%; +40 K) if their carbon can become graphite, against 85 K for guessing their median. Many of the published ones are only upper bounds, and one is disputed. On the old cases, which are no test of the changes, it grew the metal in 19 of the 24 that did (RPBE in 4, and rev-vdW-DF2 in 2 if every adsorbate crowds every other), and wrongly in 3 of the 11 that didn't. It was off by 78 K (16%; +58 K) in 18 lowest reported temperatures of growth, against 47 K for guessing, and by 267 K (50%; +255 K) in 8 of decomposition, or 126 K (24%; +37 K) with graphite, against 86 K. Temperatures outside 50 to 650 °C count as those ends, and without graphite 9 of the 15 precursors didn't decompose below 650 °C. Most of the processes that grew the metal burn the ligands of Ru, Rh or Ir, and none confirms the model's growth from a chloride, or of a silicide or an aluminide. The model also missed our pass mark on published processes for Co, Cu, Ni, Pt, W and four nitrides, with no silicide or aluminide among them. They were listed beforehand, but the model was then changed after runs on closely related cycles, and a few weren't calculated. In rev-vdW-DF2 it grew the metal in 13 of 15 that did (7 if every adsorbate crowds every other, and 4 in RPBE), though two of those were only a Cu precursor's own decomposition. The count stayed at 13 until more of nitrogen's steps were added, which made it 14, but that came after these results had been seen, so the gain is no test. It grew the metal in just 2 of 12 more that had been set aside as poorer tests. It grew a conducting nitride in 2 of 10 that did, and only from 450 °C. Of 28 that gave an oxide, another nitride or nothing, it wrongly grew the conductor in 11 (4 with that crowding), and nothing in 14. With O₂ or O₃ as the only co-reactant, all 12 processes of Co, Cu, Ni and W really gave oxides, but it gave the metal in 7. It was off by a mean 122 K (23% of the absolute temperature; +89 K with its sign) in 11 lowest reported temperatures of growth, most of all on the nitrides, against 79 K for guessing their median. In 11 temperatures of decomposition, many only bounds and none on Cu or Ni, it was off by 264 K (51%; +264 K), or 135 K (26%; +84 K) with graphite, against 66 K. Those figures count as 650 °C the 2 that didn't grow below that, and the 7 that didn't decompose (1 with graphite)."], "members": [{"member": "Mo((CH3)3CN)2(N(CH3)2)2", "note": "None up to 923 K in RPBE. Perhaps lower in rev-vdW-DF2, r²SCAN+rVV10 and optB88-vdW. Any metal from the precursor by itself grows at this compound face's rates, though it would soon cover the face, so such growth may be false. The precursor's carbon has no sink in the model's main runs, so any that stays shuts the face, and limits the growth by assumption. A lack of deposition by the precursor alone, or a window's upper end, is therefore no sign that it's stable. In the other limit, if its carbon can also become graphite with no barrier, which may be too easy, the precursor alone first goes on depositing at 550 °C in rev-vdW-DF2. Near or below the simulated amounts of N*, DFT's layers rebuild the face or react, so their saturation is unsure, and a real face may go on reacting.", "rev-vdW-DF2": 323.0, "r²SCAN+rVV10": 323.0, "optB88-vdW": 323.0}, {"member": "Mo(C6H6)2", "note": "None up to 923 K in RPBE. The precursor's carbon has no sink in the model's main runs, so any that stays shuts the face, and limits the growth by assumption. A lack of deposition by the precursor alone, or a window's upper end, is therefore no sign that it's stable. In the other limit, if its carbon can also become graphite with no barrier, which may be too easy, the precursor alone first goes on depositing at 525 °C in rev-vdW-DF2.", "r²SCAN+rVV10": 423.0}, {"member": "Mo(CO)6", "note": "None up to 923 K in rev-vdW-DF2, r²SCAN+rVV10, optB88-vdW and RPBE. The precursor's carbon has no sink in the model's main runs, so any that stays shuts the face, and limits the growth by assumption. A lack of deposition by the precursor alone, or a window's upper end, is therefore no sign that it's stable. In the other limit, if its carbon can also become graphite with no barrier, which may be too easy, the precursor alone still stops up to 650 °C in rev-vdW-DF2. Other residues, or fragments that don't reach bare C, can still shut the face, so that is no sign of stability either."}, {"member": "Mo(N(CH3)2)4", "note": "None up to 923 K in RPBE. Perhaps lower in rev-vdW-DF2, r²SCAN+rVV10 and optB88-vdW. With shared crowding, none. Any metal from the precursor by itself grows at this compound face's rates, though it would soon cover the face, so such growth may be false. The precursor's carbon has no sink in the model's main runs, so any that stays shuts the face, and limits the growth by assumption. A lack of deposition by the precursor alone, or a window's upper end, is therefore no sign that it's stable. In the other limit, if its carbon can also become graphite with no barrier, which may be too easy, the precursor alone first goes on depositing at 50 °C in rev-vdW-DF2. Near or below the simulated amounts of N*, DFT's layers rebuild the face or react, so their saturation is unsure, and a real face may go on reacting.", "rev-vdW-DF2": 323.0, "r²SCAN+rVV10": 323.0, "optB88-vdW": 323.0}, {"member": "MoH2Cp2", "note": "None up to 923 K in RPBE. Perhaps lower in rev-vdW-DF2, r²SCAN+rVV10 and optB88-vdW. Any metal from the precursor by itself grows at this compound face's rates, though it would soon cover the face, so such growth may be false. The precursor's carbon has no sink in the model's main runs, so any that stays shuts the face, and limits the growth by assumption. A lack of deposition by the precursor alone, or a window's upper end, is therefore no sign that it's stable. In the other limit, if its carbon can also become graphite with no barrier, which may be too easy, the precursor alone first goes on depositing at 450 °C in rev-vdW-DF2.", "rev-vdW-DF2": 323.0, "r²SCAN+rVV10": 323.0, "optB88-vdW": 323.0}]}, {"quantity": "the lowest temperature at which the precursor by itself goes on depositing if its carbon can also become graphite with no barrier, in K", "methods_and_checks": ["Our own mean-field simulations of thermal ALD on one face of the film, every 25 °C from 50 to 650 °C, with rate constants from plane-wave DFT: rev-vdW-DF2's structures and vibrations, and each functional's single points. The model has only the film's own surface and buries free carbon only where a quantity says so, so it can miss the decomposition that ends a real window. It assumes that by-products never return, so that an uphill cycle can run, that a dose of Si or B limits itself, and that just one layer of a compound film can react in a cycle, and mixes freely. It also assumes that H and a co-reactant's own species don't crowd the precursor's, though in DFT's layers they do. Many windows rest on that, so a note gives rev-vdW-DF2's value with shared crowding where it differs. Each cycle has its own list of steps, whose choice can change a carbon-bearing precursor's growth hundreds of times, and decide whether there is any. A full layer can jam, since a step's products need their whole size in it, which can give a false lack of growth. Growth counts as the film's where it's near its composition, the precursor doesn't go on depositing with its residues, and no one foreign solid stays favoured, with over one atom a nm² of its foreign elements on the face, through all the doses (in unlimited growth, the precursor's) of the last cycle, or of most of the last ones where they swing. One usually is after some dose, so a real film may be impure. Growth doesn't count as self-limited where a longer dose of the precursor, or of a co-reactant with Al or Zn, was found to raise the deposit steeply, to several layers. All four functionals put every checked deposition from a halide, a carbonyl or RuO4 too far uphill, by about half of its enthalpy's mean size, so a lack of growth, or etching, may be false even where they agree. This model missed our pass mark against published processes (70% of each outcome right, and temperatures within 50 K, better than guessing their median and 75% in order). So did an earlier version, whose cases guided its changes. It ran at its own doses, on flat faces, and is fitted to no case, but wasn't built blind to any. Growth counted, self-limited or not, at any temperature that the paper tried, unless one foreign solid stayed favoured. The figures are rev-vdW-DF2's. Its new cases are too few for a pass. Of 6 processes that grew the metal, it grew it in 3, but all of those are just old cases with one more dose. In 6 that grew an oxide or a nitride, it grew no metal, but nothing else either. For 7 precursors, its temperatures of decomposition were a mean 219 K from the published ones (42% of the absolute temperature; +162 K with its sign), or 120 K (23%; +40 K) if their carbon can become graphite, against 85 K for guessing their median. Many of the published ones are only upper bounds, and one is disputed. On the old cases, which are no test of the changes, it grew the metal in 19 of the 24 that did (RPBE in 4, and rev-vdW-DF2 in 2 if every adsorbate crowds every other), and wrongly in 3 of the 11 that didn't. It was off by 78 K (16%; +58 K) in 18 lowest reported temperatures of growth, against 47 K for guessing, and by 267 K (50%; +255 K) in 8 of decomposition, or 126 K (24%; +37 K) with graphite, against 86 K. Temperatures outside 50 to 650 °C count as those ends, and without graphite 9 of the 15 precursors didn't decompose below 650 °C. Most of the processes that grew the metal burn the ligands of Ru, Rh or Ir, and none confirms the model's growth from a chloride, or of a silicide or an aluminide. The model also missed our pass mark on published processes for Co, Cu, Ni, Pt, W and four nitrides, with no silicide or aluminide among them. They were listed beforehand, but the model was then changed after runs on closely related cycles, and a few weren't calculated. In rev-vdW-DF2 it grew the metal in 13 of 15 that did (7 if every adsorbate crowds every other, and 4 in RPBE), though two of those were only a Cu precursor's own decomposition. The count stayed at 13 until more of nitrogen's steps were added, which made it 14, but that came after these results had been seen, so the gain is no test. It grew the metal in just 2 of 12 more that had been set aside as poorer tests. It grew a conducting nitride in 2 of 10 that did, and only from 450 °C. Of 28 that gave an oxide, another nitride or nothing, it wrongly grew the conductor in 11 (4 with that crowding), and nothing in 14. With O₂ or O₃ as the only co-reactant, all 12 processes of Co, Cu, Ni and W really gave oxides, but it gave the metal in 7. It was off by a mean 122 K (23% of the absolute temperature; +89 K with its sign) in 11 lowest reported temperatures of growth, most of all on the nitrides, against 79 K for guessing their median. In 11 temperatures of decomposition, many only bounds and none on Cu or Ni, it was off by 264 K (51%; +264 K), or 135 K (26%; +84 K) with graphite, against 66 K. Those figures count as 650 °C the 2 that didn't grow below that, and the 7 that didn't decompose (1 with graphite)."], "members": [{"member": "Mo((CH3)3CN)2(N(CH3)2)2", "note": "No temperature can be given in RPBE. Any metal from the precursor by itself grows at this compound face's rates, though it would soon cover the face, so such growth may be false. The precursor's carbon has no sink in the model's main runs, so any that stays shuts the face, and limits the growth by assumption. A lack of deposition by the precursor alone, or a window's upper end, is therefore no sign that it's stable. In the other limit, if its carbon can also become graphite with no barrier, which may be too easy, the precursor alone first goes on depositing at 550 °C in rev-vdW-DF2. Near or below the simulated amounts of N*, DFT's layers rebuild the face or react, so their saturation is unsure, and a real face may go on reacting.", "r²SCAN+rVV10": 923.0}, {"member": "Mo(C6H6)2", "note": "No temperature can be given in RPBE. The precursor's carbon has no sink in the model's main runs, so any that stays shuts the face, and limits the growth by assumption. A lack of deposition by the precursor alone, or a window's upper end, is therefore no sign that it's stable. In the other limit, if its carbon can also become graphite with no barrier, which may be too easy, the precursor alone first goes on depositing at 525 °C in rev-vdW-DF2.", "rev-vdW-DF2": 798.0}, {"member": "Mo(CO)6", "note": "No temperature can be given in rev-vdW-DF2, r²SCAN+rVV10, optB88-vdW and RPBE. The precursor's carbon has no sink in the model's main runs, so any that stays shuts the face, and limits the growth by assumption. A lack of deposition by the precursor alone, or a window's upper end, is therefore no sign that it's stable. In the other limit, if its carbon can also become graphite with no barrier, which may be too easy, the precursor alone still stops up to 650 °C in rev-vdW-DF2. Other residues, or fragments that don't reach bare C, can still shut the face, so that is no sign of stability either."}, {"member": "Mo(N(CH3)2)4", "note": "No temperature can be given in RPBE. Perhaps lower in rev-vdW-DF2 and optB88-vdW. Any metal from the precursor by itself grows at this compound face's rates, though it would soon cover the face, so such growth may be false. The precursor's carbon has no sink in the model's main runs, so any that stays shuts the face, and limits the growth by assumption. A lack of deposition by the precursor alone, or a window's upper end, is therefore no sign that it's stable. In the other limit, if its carbon can also become graphite with no barrier, which may be too easy, the precursor alone first goes on depositing at 50 °C in rev-vdW-DF2. Near or below the simulated amounts of N*, DFT's layers rebuild the face or react, so their saturation is unsure, and a real face may go on reacting.", "rev-vdW-DF2": 323.0, "r²SCAN+rVV10": 348.0, "optB88-vdW": 323.0}, {"member": "MoH2Cp2", "note": "No temperature can be given in RPBE. Any metal from the precursor by itself grows at this compound face's rates, though it would soon cover the face, so such growth may be false. The precursor's carbon has no sink in the model's main runs, so any that stays shuts the face, and limits the growth by assumption. A lack of deposition by the precursor alone, or a window's upper end, is therefore no sign that it's stable. In the other limit, if its carbon can also become graphite with no barrier, which may be too easy, the precursor alone first goes on depositing at 450 °C in rev-vdW-DF2.", "r²SCAN+rVV10": 798.0}]}, {"quantity": "the width of the film's window of self-limited growth up to 400 °C, in K (25 for each temperature in it)", "methods_and_checks": ["Our own mean-field simulations of thermal ALD on one face of the film, every 25 °C from 50 to 650 °C, with rate constants from plane-wave DFT: rev-vdW-DF2's structures and vibrations, and each functional's single points. The model has only the film's own surface and buries free carbon only where a quantity says so, so it can miss the decomposition that ends a real window. It assumes that by-products never return, so that an uphill cycle can run, that a dose of Si or B limits itself, and that just one layer of a compound film can react in a cycle, and mixes freely. It also assumes that H and a co-reactant's own species don't crowd the precursor's, though in DFT's layers they do. Many windows rest on that, so a note gives rev-vdW-DF2's value with shared crowding where it differs. Each cycle has its own list of steps, whose choice can change a carbon-bearing precursor's growth hundreds of times, and decide whether there is any. A full layer can jam, since a step's products need their whole size in it, which can give a false lack of growth. Growth counts as the film's where it's near its composition, the precursor doesn't go on depositing with its residues, and no one foreign solid stays favoured, with over one atom a nm² of its foreign elements on the face, through all the doses (in unlimited growth, the precursor's) of the last cycle, or of most of the last ones where they swing. One usually is after some dose, so a real film may be impure. Growth doesn't count as self-limited where a longer dose of the precursor, or of a co-reactant with Al or Zn, was found to raise the deposit steeply, to several layers. All four functionals put every checked deposition from a halide, a carbonyl or RuO4 too far uphill, by about half of its enthalpy's mean size, so a lack of growth, or etching, may be false even where they agree. This model missed our pass mark against published processes (70% of each outcome right, and temperatures within 50 K, better than guessing their median and 75% in order). So did an earlier version, whose cases guided its changes. It ran at its own doses, on flat faces, and is fitted to no case, but wasn't built blind to any. Growth counted, self-limited or not, at any temperature that the paper tried, unless one foreign solid stayed favoured. The figures are rev-vdW-DF2's. Its new cases are too few for a pass. Of 6 processes that grew the metal, it grew it in 3, but all of those are just old cases with one more dose. In 6 that grew an oxide or a nitride, it grew no metal, but nothing else either. For 7 precursors, its temperatures of decomposition were a mean 219 K from the published ones (42% of the absolute temperature; +162 K with its sign), or 120 K (23%; +40 K) if their carbon can become graphite, against 85 K for guessing their median. Many of the published ones are only upper bounds, and one is disputed. On the old cases, which are no test of the changes, it grew the metal in 19 of the 24 that did (RPBE in 4, and rev-vdW-DF2 in 2 if every adsorbate crowds every other), and wrongly in 3 of the 11 that didn't. It was off by 78 K (16%; +58 K) in 18 lowest reported temperatures of growth, against 47 K for guessing, and by 267 K (50%; +255 K) in 8 of decomposition, or 126 K (24%; +37 K) with graphite, against 86 K. Temperatures outside 50 to 650 °C count as those ends, and without graphite 9 of the 15 precursors didn't decompose below 650 °C. Most of the processes that grew the metal burn the ligands of Ru, Rh or Ir, and none confirms the model's growth from a chloride, or of a silicide or an aluminide. The model also missed our pass mark on published processes for Co, Cu, Ni, Pt, W and four nitrides, with no silicide or aluminide among them. They were listed beforehand, but the model was then changed after runs on closely related cycles, and a few weren't calculated. In rev-vdW-DF2 it grew the metal in 13 of 15 that did (7 if every adsorbate crowds every other, and 4 in RPBE), though two of those were only a Cu precursor's own decomposition. The count stayed at 13 until more of nitrogen's steps were added, which made it 14, but that came after these results had been seen, so the gain is no test. It grew the metal in just 2 of 12 more that had been set aside as poorer tests. It grew a conducting nitride in 2 of 10 that did, and only from 450 °C. Of 28 that gave an oxide, another nitride or nothing, it wrongly grew the conductor in 11 (4 with that crowding), and nothing in 14. With O₂ or O₃ as the only co-reactant, all 12 processes of Co, Cu, Ni and W really gave oxides, but it gave the metal in 7. It was off by a mean 122 K (23% of the absolute temperature; +89 K with its sign) in 11 lowest reported temperatures of growth, most of all on the nitrides, against 79 K for guessing their median. In 11 temperatures of decomposition, many only bounds and none on Cu or Ni, it was off by 264 K (51%; +264 K), or 135 K (26%; +84 K) with graphite, against 66 K. Those figures count as 650 °C the 2 that didn't grow below that, and the 7 that didn't decompose (1 with graphite)."], "members": [{"member": "Mo((CH3)3CN)2(N(CH3)2)2", "note": "Any metal from the precursor by itself grows at this compound face's rates, though it would soon cover the face, so such growth may be false. The precursor's carbon has no sink in the model's main runs, so any that stays shuts the face, and limits the growth by assumption. A lack of deposition by the precursor alone, or a window's upper end, is therefore no sign that it's stable. In the other limit, if its carbon can also become graphite with no barrier, which may be too easy, the precursor alone first goes on depositing at 550 °C in rev-vdW-DF2. Near or below the simulated amounts of Cl* and N*, DFT's layers rebuild the face or react, so their saturation is unsure, and a real face may go on reacting.", "rev-vdW-DF2": 0.0, "r²SCAN+rVV10": 0.0, "optB88-vdW": 0.0, "RPBE": 0.0}, {"member": "Mo(C6H6)2", "note": "The precursor's carbon has no sink in the model's main runs, so any that stays shuts the face, and limits the growth by assumption. A lack of deposition by the precursor alone, or a window's upper end, is therefore no sign that it's stable. In the other limit, if its carbon can also become graphite with no barrier, which may be too easy, the precursor alone first goes on depositing at 525 °C in rev-vdW-DF2.", "rev-vdW-DF2": 0.0, "r²SCAN+rVV10": 0.0, "optB88-vdW": 0.0, "RPBE": 0.0}, {"member": "Mo(CO)6", "note": "The precursor's carbon has no sink in the model's main runs, so any that stays shuts the face, and limits the growth by assumption. A lack of deposition by the precursor alone, or a window's upper end, is therefore no sign that it's stable. In the other limit, if its carbon can also become graphite with no barrier, which may be too easy, the precursor alone still stops up to 650 °C in rev-vdW-DF2. Other residues, or fragments that don't reach bare C, can still shut the face, so that is no sign of stability either.", "rev-vdW-DF2": 0.0, "r²SCAN+rVV10": 0.0, "optB88-vdW": 0.0, "RPBE": 0.0}, {"member": "Mo(N(CH3)2)4", "note": "Any metal from the precursor by itself grows at this compound face's rates, though it would soon cover the face, so such growth may be false. The precursor's carbon has no sink in the model's main runs, so any that stays shuts the face, and limits the growth by assumption. A lack of deposition by the precursor alone, or a window's upper end, is therefore no sign that it's stable. In the other limit, if its carbon can also become graphite with no barrier, which may be too easy, the precursor alone first goes on depositing at 50 °C in rev-vdW-DF2. Near or below the simulated amounts of Cl* and N*, DFT's layers rebuild the face or react, so their saturation is unsure, and a real face may go on reacting.", "rev-vdW-DF2": 0.0, "r²SCAN+rVV10": 0.0, "optB88-vdW": 0.0, "RPBE": 0.0}, {"member": "Mo(PF3)6", "rev-vdW-DF2": 0.0, "r²SCAN+rVV10": 0.0, "optB88-vdW": 0.0, "RPBE": 0.0}, {"member": "MoBr4", "note": "At 350 °C rev-vdW-DF2 favours solid MoBr2 after MoBr4, by 0.09 eV an atom. The model keeps such atoms on top, for another dose to remove, so a real film may be less pure, or that solid. Any metal from the precursor by itself grows at this compound face's rates, though it would soon cover the face, so such growth may be false. MoBr3 leaves as fast as its vapour pressure in the model allows at 400 °C in r²SCAN+rVV10. That rate is an upper bound, and the pressure can be several powers of ten off, so any etching, onset or end of growth there is unsure. In rev-vdW-DF2 at 250 to 400 °C a dose converts or removes nearly all of the main solid in the one layer within reach, so with a deeper reach it might go on. Near or below the simulated amounts of Br* and Cl*, DFT's layers rebuild the face or react, so their saturation is unsure, and a real face may go on reacting.", "RPBE": 0.0}, {"member": "MoCl4", "note": "At 300 °C rev-vdW-DF2 favours solid MoCl2 after MoCl4, by 0.09 eV an atom. The model keeps such atoms on top, for another dose to remove, so a real film may be less pure, or that solid. Near or below the simulated amounts of Cl*, DFT's layers rebuild the face or react, so their saturation is unsure, and a real face may go on reacting.", "RPBE": 0.0}, {"member": "MoCl5", "note": "MoCl4 leaves as fast as its vapour pressure in the model allows at 50 °C in optB88-vdW. That rate is an upper bound, and the pressure can be several powers of ten off, so any etching, onset or end of growth there is unsure. Near or below the simulated amounts of Cl*, DFT's layers rebuild the face or react, so their saturation is unsure, and a real face may go on reacting.", "rev-vdW-DF2": 0.0, "r²SCAN+rVV10": 0.0, "optB88-vdW": 0.0, "RPBE": 0.0}, {"member": "MoF5", "note": "With shared crowding, 75 K. That rate is an upper bound, and the pressure can be several powers of ten off, so any etching, onset or end of growth there is unsure. In rev-vdW-DF2 at 250 to 400 °C a dose converts or removes nearly all of the main solid in the one layer within reach, so with a deeper reach it might go on. Near or below the simulated amounts of Cl* and F*, DFT's layers rebuild the face or react, so their saturation is unsure, and a real face may go on reacting.", "r²SCAN+rVV10": 75.0, "RPBE": 0.0}, {"member": "MoF6", "note": "In rev-vdW-DF2 at 250 to 400 °C a dose converts or removes nearly all of the main solid in the one layer within reach, so with a deeper reach it might go on. Near or below the simulated amounts of Cl* and F*, DFT's layers rebuild the face or react, so their saturation is unsure, and a real face may go on reacting.", "r²SCAN+rVV10": 75.0, "RPBE": 0.0}, {"member": "MoH2Cp2", "note": "Any metal from the precursor by itself grows at this compound face's rates, though it would soon cover the face, so such growth may be false. The precursor's carbon has no sink in the model's main runs, so any that stays shuts the face, and limits the growth by assumption. A lack of deposition by the precursor alone, or a window's upper end, is therefore no sign that it's stable. In the other limit, if its carbon can also become graphite with no barrier, which may be too easy, the precursor alone first goes on depositing at 450 °C in rev-vdW-DF2.", "rev-vdW-DF2": 0.0, "r²SCAN+rVV10": 0.0, "optB88-vdW": 0.0, "RPBE": 0.0}, {"member": "MoI4", "note": "Any metal from the precursor by itself grows at this compound face's rates, though it would soon cover the face, so such growth may be false. MoI3 leaves as fast as its vapour pressure in the model allows at 425 °C in r²SCAN+rVV10. That rate is an upper bound, and the pressure can be several powers of ten off, so any etching, onset or end of growth there is unsure. In rev-vdW-DF2 MoI4's dose is over 10,000 times its vapour pressure at 50 to 75 °C, so it would probably just condense there. The model doesn't let it, so any growth there may be false. Near or below the simulated amounts of Cl* and I*, DFT's layers rebuild the face or react, so their saturation is unsure, and a real face may go on reacting.", "rev-vdW-DF2": 0.0, "r²SCAN+rVV10": 0.0, "optB88-vdW": 0.0, "RPBE": 0.0}, {"member": "MoO2Br2", "note": "MoOBr3 or SiO leaves as fast as its vapour pressure in the model allows at 550 to 650 °C in rev-vdW-DF2; 75 and 550 to 650 °C in optB88-vdW; 425 to 525 °C in RPBE. That rate is an upper bound, and the pressure can be several powers of ten off, so any etching, onset or end of growth there is unsure. Near or below the simulated amounts of O*, DFT's layers rebuild the face or react, so their saturation is unsure, and a real face may go on reacting.", "rev-vdW-DF2": 0.0, "r²SCAN+rVV10": 0.0, "optB88-vdW": 0.0, "RPBE": 0.0}, {"member": "MoO2Cl2", "note": "SiO leaves as fast as its vapour pressure in the model allows at 550 to 650 °C in rev-vdW-DF2; 550 to 650 °C in optB88-vdW; 425 to 500 °C in RPBE. That rate is an upper bound, and the pressure can be several powers of ten off, so any etching, onset or end of growth there is unsure. Near or below the simulated amounts of O*, DFT's layers rebuild the face or react, so their saturation is unsure, and a real face may go on reacting.", "rev-vdW-DF2": 0.0, "r²SCAN+rVV10": 0.0, "optB88-vdW": 0.0, "RPBE": 0.0}, {"member": "MoOCl4", "note": "With shared crowding, 0 K. At 400 °C rev-vdW-DF2 favours solid SiO2 after SiH3Cl, by 0.73 eV an atom. The model keeps such atoms on top, for another dose to remove, so a real film may be less pure, or that solid. SiO leaves as fast as its vapour pressure in the model allows at 550 to 650 °C in rev-vdW-DF2; 550 to 650 °C in optB88-vdW. That rate is an upper bound, and the pressure can be several powers of ten off, so any etching, onset or end of growth there is unsure. Whether the film grows up to 400 °C in rev-vdW-DF2 is reversed if a metal atom can join or leave the film with one halogen, as at a kink. Near or below the simulated amounts of Cl* and O*, DFT's layers rebuild the face or react, so their saturation is unsure, and a real face may go on reacting.", "rev-vdW-DF2": 25.0, "r²SCAN+rVV10": 0.0, "optB88-vdW": 50.0, "RPBE": 0.0}]}]}